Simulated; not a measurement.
{"material": "I4/mcm Ta₂Ni(110) on R3m MoS₂(0001)", "family": "metals on semiconductors and insulators", "design": {"substrate": "MoS2 R3m", "film": "Ta2Ni", "fit": 1}, "method": "One abrupt interface between two stoichiometric slabs in vacuum, at 0 K, with the film strained to the substrate. Indices are on the axes of each space group's standard setting. Each crystal was relaxed beforehand in r²SCAN+rVV10 in VASP. The learned potential PET-MAD ranked its faces and endings, and with D3 chose the arrangement, and but for magnetic metals and some other magnets set the film's thinning and inner displacements and each slab's far face, which DFT holds as they are. r²SCAN+rVV10 in our DFT code (PAW, 480 eV, dipole correction) relaxed up to 6 Å on each side of the interface, and the same atoms of each slab alone, for up to three pairs of endings. The values are those of the pair with the highest work of separation less the cost of its two cuts, which is the potential's less what the bare slabs gain in DFT. Band edges are those of the unstrained bulk crystals in HSE06, plus any spin–orbit shift from r²SCAN in VASP, lined up by the atoms' potentials in each slab's middle, and followed to the interface along any field there.", "check_against_measurements": {"summary": "The barriers were compared with published measurements on 249 pairs, whatever face was measured and with a pair's two barriers related by its measured gap, and were 0.45 eV off for electrons and 0.53 for holes (root mean square), with the largest misses on wide gaps. Their differences between two substrates under one metal beat predicting none, though for electrons only narrowly without the gaps of over 5 eV, but those between two metals on one substrate didn't: they were 0.44 eV off against 0.38, though 70% of those measured at 0.2 eV or more had the right sign. The works were compared with those of 62 pairs, mostly from liquid drops on ceramics or glass and then raised by 28% (the median by which the solid metals' calculated surface energies exceed their liquids' measured surface tensions), and were 0.76 J/m² too high on average, most of all on nitrides, SiC and diamond, and their differences were worse than predicting none (1.04 against 0.54 J/m²). The dipole is unchecked. Where two metals' barriers were calculated to differ by 0.65 eV or more, the measured difference was typically a third of that, so a ranking of metals is the calculation's, and may not hold in real contacts. The 25 electron barriers that were calculated at 0.6 eV or less, with 1.5 eV or more for holes, were 0.5 eV too low on average. About a fifth of the library was added after this comparison: most of its magnets, ordered alloys and semimetals, every crystal of over 24 atoms, and those with Pr, Nd or a noble gas. Eleven electron barriers with those metals, seven of them Cr's, were then 0.77 eV off, or 0.43 without Cr on BN, which was 2.2 eV too low. Three more were stopped unfinished.", "properties": {"electron barrier": {"bar": "missed, with an error in a change of substrate of 0.63 eV, against a bar of 0.40 and 1.31 for predicting no change", "least_change_taken_as_resolved": "0.65 eV"}, "hole barrier": {"bar": "missed, with an error in a change of substrate of 0.80 eV, against a bar of 0.40 and 1.71 for predicting no change", "least_change_taken_as_resolved": "0.8 eV"}}, "failed": {"a barrier's change between two metals on one substrate": "an error of 0.44 eV, against a bar of 0.40 and 0.38 for predicting no change", "work of separation": "an error in a change of 1.04 J/m², against a bar of 0.45 and 0.54 for predicting no change"}}, "known_limit": "Against measurements of liquid metals on crystals with a gap, this method's works of separation did worse than predicting no change. They are those of ideal, clean faces, and can be many times the measured ones, above all on diamond, SiC and nitrides. Our DFT code often warns that a k-mesh, which is shifted off Γ, lacks the crystal's symmetry. For 107 bulk crystals with that warning, the HSE06 gaps were within 0.1 eV of VASP's. Its effect on the slabs is untested.", "warnings": ["Nothing tests how far the two crystals would react in time, or whether this interface could be grown. Other faces, endings or oxygen contents can give very different values."], "substrate": {"formula": "MoS2", "space_group": "R3m", "lattice_lengths_A": [3.178, 3.178, 18.608], "face": "(0001)", "cells_in_the_ending": 1, "outer_planes_before_relaxing": "S, Mo at 1.6 Å", "on_the_relaxed_bare_face": "each element's outermost atom lies at a depth of 0.0 Å for S and 1.6 Å for Mo", "hse06_gap_eV": 1.41, "r2scan_rvv10_gap_without_spin_orbit_coupling_eV": 1.02, "spin_orbit_coupling_included": true, "bare_ionisation_energy_eV": 5.74, "bare_electron_affinity_eV": 4.33}, "film": {"formula": "Ta2Ni", "space_group": "I4/mcm", "lattice_lengths_A": [6.167, 6.167, 4.831], "face": "(110)", "cells_in_the_ending": 1, "outer_planes_before_relaxing": "Ta₂, Ta at 1.4 Å, Ni₂ at 2.2 Å, Ta at 3.0 Å", "on_the_relaxed_bare_face": "each element's outermost atom lies at a depth of 0.0 Å for Ta and 2.1 Å for Ni", "note": "The lattice lengths are the unstrained crystal's, and the bare levels the strained film's.", "bare_work_function_eV": 4.03}, "fit": "3 cells of Ta₂Ni(110) on 7 of MoS₂(0001), with [1-1-3] along [41-50], in 61.2 Å² and 138 atoms; the film is strained by +0.5% and −3.6% in the plane and +2.2% along its normal", "values": {"electron_barrier_eV": 0.58, "hole_barrier_eV": 0.83, "work_of_separation_J_per_m2": 1.92, "shortest_distance_across_A": 2.4, "interface_dipole_eV": -0.88}, "standard_errors": {}, "definitions": {"electron_barrier_eV": "The substrate's conduction edge less the Fermi level.", "hole_barrier_eV": "The Fermi level less the substrate's valence edge.", "work_of_separation_J_per_m2": "The energy to part the interface into two relaxed slabs, with the film still strained.", "shortest_distance_across_A": "The shortest distance between an atom of the substrate and one of the film.", "interface_dipole_eV": "How far joining raises the film's levels against the substrate's, from where a common vacuum level puts them."}, "search": ["the learned potential PET-MAD, with D3's dispersion, relaxed 30 placings of 3 pairs of endings, and has a work of separation of 2.20 J/m² for this one", "MoS₂ ends, before relaxing and in one cell of its face, in S, Mo at 1.6 Å", "Ta₂Ni ends, before relaxing and in one cell of its face, in Ta₂, Ta at 1.4 Å, Ni₂ at 2.2 Å, Ta at 3.0 Å"], "other_endings": ["in the same DFT with Ta₂Ni ending in Ni₂, Ta at 0.8 Å, Ta₂ at 2.2 Å, which ranks 0.37 J/m² behind: electron barrier 0.58 eV, hole barrier 0.83 eV, dipole −0.46 eV and work of separation 1.72 J/m², with a bare work function of 4.45 eV for Ta₂Ni and Ni–S nearest across (its joined cell's furthest atom, of Ni, moved 0.30 Å)", "in the same DFT with Ta₂Ni ending in Ta, Ni₂ at 0.8 Å, Ta at 1.6 Å, Ta₂ at 3.0 Å, which ranks 0.67 J/m² behind: electron barrier 0.61 eV, hole barrier 0.80 eV, dipole −0.93 eV and work of separation 1.26 J/m², with a bare work function of 4.01 eV for Ta₂Ni and Ta–S nearest across (its joined cell's furthest atom, of Ta, moved 0.44 Å)"], "bonding": "shortest distance across 2.40 Å (Ta–S, the film's atom first); contacts within 1.17 times their covalent radii and 0.7 Å of both atoms' shortest: Ta–S 21.2 per nm² at 2.40–3.09 Å", "structure": {"cell_A": [[-1.589, 8.256, 0.0], [-6.355, -5.504, 0.0], [0.0, 0.0, 50.4]], "symbols": "S Mo S S Mo S S Mo S S Mo S S Mo S S Mo S S Mo S S Mo S S Mo S S Mo S S Mo S S Mo S S Mo S S Mo S S Mo S S Mo S S Mo S S Mo S S Mo S S Mo S S Mo S S Mo S S Mo S S Mo S S Mo S S Mo S S Mo S S Mo S Ta Ni Ni Ta Ta Ta Ta Ni Ni Ta Ta Ta Ta Ni Ni Ta Ta Ta Ta Ni Ni Ta Ta Ta Ta Ni Ni Ta Ta Ta Ta Ni Ni Ta Ta Ta Ta Ni Ni Ta Ta Ta Ta Ni Ni Ta Ta Ta Ta Ni Ni Ta Ta Ta", "substrate_atoms": 84, "positions_from_the_learned_potential_A": [[-3.18, -1.83, 7.65], [-3.18, 0.01, 9.21], [-3.18, -1.82, 10.76], [-4.77, -2.75, 13.79], [-4.77, -0.92, 15.35], [-4.77, -2.75, 16.9], [-4.77, -0.92, 20.0], [-3.18, -1.83, 21.55], [-4.77, -0.92, 23.11], [-3.15, -1.85, 26.1], [-3.26, 0.04, 27.63], [-3.12, -1.83, 29.19], [-4.77, 0.93, 7.65], [-4.77, 2.76, 9.21], [-4.77, 0.93, 10.76], [-6.36, 0.0, 13.79], [-6.36, 1.83, 15.35], [-6.36, 0.0, 16.9], [-6.36, 1.83, 20.0], [-4.77, 0.92, 21.55], [-6.36, 1.83, 23.11], [-4.78, 0.94, 26.08], [-4.76, 2.73, 27.72], [-4.82, 0.87, 29.4], [-1.59, 0.93, 7.65], [-1.59, 2.76, 9.21], [-1.59, 0.93, 10.76], [-3.18, 0.0, 13.79], [-3.18, 1.83, 15.35], [-3.18, 0.0, 16.9], [-3.18, 1.83, 20.0], [-1.59, 0.92, 21.55], [-3.18, 1.83, 23.11], [-1.59, 0.88, 26.1], [-1.67, 2.72, 27.61], [-1.6, 0.84, 29.22], [-3.18, 3.68, 7.65], [-3.18, 5.51, 9.21], [-3.18, 3.68, 10.76], [-4.77, 2.75, 13.79], [-4.77, 4.59, 15.35], [-4.77, 2.75, 16.9], [-4.77, 4.59, 20.0], [-3.18, 3.67, 21.55], [-4.77, 4.59, 23.11], [-3.2, 3.63, 26.08], [-3.16, 5.39, 27.64], [-3.11, 3.62, 29.38], [-6.36, 3.68, 7.65], [-4.77, -2.74, 9.21], [-6.36, 3.68, 10.76], [-0.0, 0.0, 13.79], [-6.36, -3.67, 15.35], [-7.94, 2.75, 16.9], [-6.36, -3.67, 20.0], [-6.36, 3.67, 21.55], [-6.36, -3.67, 23.11], [-6.31, 3.64, 26.08], [-4.71, -2.82, 27.61], [-6.35, 3.73, 29.37], [-6.36, -1.83, 7.65], [-6.36, 0.01, 9.21], [-6.36, -1.82, 10.76], [-1.59, 2.75, 13.79], [-1.59, 4.59, 15.35], [-1.59, 2.75, 16.9], [-1.59, 4.59, 20.0], [-6.36, -1.83, 21.55], [-1.59, 4.59, 23.11], [-6.36, -1.84, 26.1], [-6.34, 0.07, 27.62], [-6.35, -1.85, 29.08], [-1.59, 6.43, 7.65], [-0.0, 0.01, 9.21], [-1.59, 6.43, 10.76], [-3.18, 5.5, 13.79], [-1.59, -0.92, 15.35], [-3.18, 5.5, 16.9], [-1.59, -0.92, 20.0], [-1.59, 6.42, 21.55], [-1.59, -0.92, 23.11], [-1.59, 6.42, 26.1], [-7.86, 2.78, 27.64], [-1.63, 6.46, 29.25], [-5.8, 1.84, 42.75], [-1.83, 0.46, 42.27], [-3.42, 2.3, 42.28], [-4.21, 0.01, 41.36], [-4.78, 2.72, 40.02], [-6.83, 0.95, 40.02], [-4.21, 0.0, 38.64], [-3.42, 2.3, 37.83], [-1.83, 0.46, 37.83], [-5.8, 1.84, 37.01], [-3.19, 0.89, 35.62], [-5.23, -0.87, 35.65], [-5.79, 1.85, 34.21], [-1.82, 0.46, 33.43], [-3.44, 2.3, 33.4], [-4.18, 0.01, 32.51], [-4.77, 2.75, 31.09], [-6.78, 0.91, 31.36], [-1.03, 2.76, 42.75], [-5.01, 4.13, 42.27], [-5.01, -2.28, 42.28], [-5.8, -4.58, 41.36], [-6.37, -1.86, 40.02], [-2.06, 1.87, 40.02], [-5.8, -4.58, 38.64], [-5.01, -2.29, 37.83], [-5.01, 4.13, 37.83], [-1.03, 2.76, 37.01], [-4.77, -3.71, 35.63], [-0.47, 0.04, 35.63], [-1.06, 2.75, 34.24], [-5.01, 4.11, 33.41], [-5.0, -2.29, 33.5], [-5.8, -4.6, 32.5], [-6.39, -1.87, 31.47], [-2.02, 1.92, 31.35], [-2.62, -1.83, 42.75], [-6.6, -0.45, 42.27], [-1.83, 6.89, 42.28], [-2.63, 4.59, 41.36], [-1.6, -0.94, 40.02], [-3.65, -2.71, 40.02], [-2.62, 4.59, 38.64], [-1.83, 6.88, 37.83], [-6.6, -0.45, 37.83], [-2.62, -1.83, 37.01], [-1.61, 5.48, 35.64], [-3.65, 3.71, 35.62], [-2.61, -1.83, 34.21], [-6.59, -0.44, 33.5], [-1.83, 6.89, 33.43], [-2.64, 4.61, 32.53], [-1.59, -0.93, 31.25], [-3.68, -2.67, 31.39]], "relaxed_positions_A": [[-3.18, -1.83, 7.65], [-3.18, 0.01, 9.21], [-3.18, -1.82, 10.76], [-4.77, -2.75, 13.79], [-4.77, -0.92, 15.35], [-4.77, -2.75, 16.9], [-4.77, -0.92, 20.0], [-3.18, -1.83, 21.55], [-4.77, -0.92, 23.11], [-3.17, -1.85, 26.15], [-3.24, 0.01, 27.69], [-3.16, -1.86, 29.25], [-4.77, 0.93, 7.65], [-4.77, 2.76, 9.21], [-4.77, 0.93, 10.76], [-6.36, 0.0, 13.79], [-6.36, 1.83, 15.35], [-6.36, 0.0, 16.9], [-6.36, 1.83, 20.0], [-4.77, 0.92, 21.55], [-6.36, 1.83, 23.11], [-4.78, 0.94, 26.14], [-4.79, 2.73, 27.74], [-4.8, 0.88, 29.42], [-1.59, 0.93, 7.65], [-1.59, 2.76, 9.21], [-1.59, 0.93, 10.76], [-3.18, 0.0, 13.79], [-3.18, 1.83, 15.35], [-3.18, 0.0, 16.9], [-3.18, 1.83, 20.0], [-1.59, 0.92, 21.55], [-3.18, 1.83, 23.11], [-1.6, 0.88, 26.15], [-1.63, 2.74, 27.67], [-1.61, 0.85, 29.26], [-3.18, 3.68, 7.65], [-3.18, 5.51, 9.21], [-3.18, 3.68, 10.76], [-4.77, 2.75, 13.79], [-4.77, 4.59, 15.35], [-4.77, 2.75, 16.9], [-4.77, 4.59, 20.0], [-3.18, 3.67, 21.55], [-4.77, 4.59, 23.11], [-3.22, 3.63, 26.15], [-3.18, 5.44, 27.69], [-3.15, 3.66, 29.4], [-6.36, 3.68, 7.65], [-4.77, -2.74, 9.21], [-6.36, 3.68, 10.76], [0.0, 0.0, 13.79], [-6.36, -3.67, 15.35], [-7.94, 2.75, 16.9], [-6.36, -3.67, 20.0], [-6.36, 3.67, 21.55], [-6.36, -3.67, 23.11], [-6.33, 3.62, 26.13], [-4.76, -2.81, 27.65], [-6.39, 3.69, 29.39], [-6.36, -1.83, 7.65], [-6.36, 0.01, 9.21], [-6.36, -1.82, 10.76], [-1.59, 2.75, 13.79], [-1.59, 4.59, 15.35], [-1.59, 2.75, 16.9], [-1.59, 4.59, 20.0], [-6.36, -1.83, 21.55], [-1.59, 4.59, 23.11], [-6.37, -1.84, 26.13], [-6.34, 0.02, 27.67], [-6.35, -1.85, 29.19], [-1.59, 6.43, 7.65], [-0.0, 0.01, 9.21], [-1.59, 6.43, 10.76], [-3.18, 5.5, 13.79], [-1.59, -0.92, 15.35], [-3.18, 5.5, 16.9], [-1.59, -0.92, 20.0], [-1.59, 6.42, 21.55], [-1.59, -0.92, 23.11], [-1.6, 6.4, 26.15], [-7.9, 2.74, 27.68], [-1.64, 6.46, 29.32], [-5.79, 1.86, 42.9], [-1.82, 0.48, 42.43], [-3.41, 2.32, 42.43], [-4.21, 0.03, 41.51], [-4.77, 2.75, 40.18], [-6.82, 0.98, 40.18], [-4.2, 0.03, 38.8], [-3.41, 2.32, 37.99], [-1.82, 0.48, 37.99], [-5.79, 1.86, 37.16], [-3.18, 0.9, 35.74], [-5.23, -0.84, 35.79], [-5.79, 1.87, 34.32], [-1.81, 0.48, 33.55], [-3.42, 2.32, 33.51], [-4.17, 0.04, 32.58], [-4.77, 2.79, 31.15], [-6.78, 0.94, 31.46], [-1.03, 2.78, 42.9], [-5.0, 4.15, 42.43], [-5.0, -2.26, 42.43], [-5.79, -4.56, 41.51], [-6.36, -1.84, 40.18], [-2.05, 1.89, 40.18], [-5.79, -4.56, 38.8], [-5.0, -2.27, 37.99], [-5.0, 4.15, 37.99], [-1.03, 2.78, 37.16], [-4.76, -3.7, 35.76], [-0.46, 0.06, 35.77], [-1.04, 2.76, 34.35], [-5.0, 4.13, 33.52], [-4.99, -2.26, 33.65], [-5.78, -4.57, 32.59], [-6.36, -1.86, 31.59], [-1.98, 1.89, 31.45], [-2.61, -1.81, 42.9], [-6.59, -0.43, 42.43], [-1.82, 6.91, 42.43], [-2.62, 4.61, 41.51], [-1.6, -0.92, 40.18], [-3.64, -2.69, 40.18], [-2.61, 4.61, 38.8], [-1.82, 6.9, 37.99], [-6.59, -0.43, 37.99], [-2.61, -1.81, 37.16], [-1.6, 5.48, 35.77], [-3.65, 3.73, 35.75], [-2.6, -1.82, 34.34], [-6.58, -0.42, 33.62], [-1.81, 6.91, 33.58], [-2.63, 4.63, 32.61], [-1.56, -0.94, 31.4], [-3.64, -2.62, 31.5]], "largest_force_eV_per_A": 0.062}, "run_times": ["structure search with the learned potential PET-MAD and D3 (138 atoms): 190 s on 16 vCPUs (AMD EPYC).", "r²SCAN+rVV10 potentials and edges of a bulk crystal in our DFT code (3 atoms): 9 s on 16 vCPUs (AMD EPYC).", "HSE06 band edges of a bulk crystal in our DFT code (3 atoms): 17 s on 16 vCPUs (AMD EPYC).", "r²SCAN+rVV10 relaxation of a slab in our DFT code, 7 runs (54 to 138 atoms): 41 to 408 s each on 16 vCPUs (AMD EPYC).", "r²SCAN+rVV10 single point of a slab in our DFT code, 3 runs (138 atoms): 400 to 574 s each on 60 vCPUs (Intel Xeon).", "r²SCAN+rVV10 single point of a slab in our DFT code, 4 runs (54 to 84 atoms): 47 to 169 s each on 16 vCPUs (AMD EPYC, Intel Xeon)."]}